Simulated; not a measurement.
{"property": "nucleation of a metal on a surface: a small cluster", "metal": "Rh", "atoms": 3, "substrate": "bare tetragonal W₂N(001), of the β-Mo₂N type", "series": ["Rh clusters on bare tetragonal W₂N(001), of the β-Mo₂N type, by the number of atoms", "Clusters of 3 atoms on bare tetragonal W₂N(001), of the β-Mo₂N type, by the metal", "Clusters of 3 Rh atoms, by the substrate"], "slab": "The slab was cut from the bulk crystal, with 4 atomic layers. The lowest 2 are held at the bulk's places. Its cell has 96 atoms. This ordered crystal is a model of the cubic phase, whose N atoms are disordered. So a structure in which the slab's atoms have moved far can count some of that gain as binding.", "method": "Plane-wave PAW DFT, with a dipole correction, a 3×3 k-mesh and 0.15 eV of Gaussian smearing, from which the energies are extrapolated to none. PBEsol (cutoff 510 eV) chose the structures. r²SCAN+rVV10 (510 eV) and RPBE (510 eV) relaxed those again wherever they give a value, with no wider search. All are on r²SCAN+rVV10's lattice. In the DFT code each final energy had a search for lower electronic states with collinear spins, which doesn't try every magnetic order. There is no spin–orbit, zero-point or thermal term, and no vibrations were calculated. The free atom is in each method's lowest state, which needn't be the real atom's.", "search": "The learned potentials PET-MAD-S v1.6.0 and PET-OMat-S v1.0.0 (with D3) and a third one relaxed 530 random, grown and altered starts, and any that split or came within 4.3 Å of its periodic image was dropped. PBEsol at 450 eV on a 2×2 k-mesh shifted off Γ began to relax 9 of their low structures, and went on with 1, of which 1 had the full settings. A potential also chose some of the relaxations' steps, but every structure here ends on DFT's own forces (at most 0.06 eV/Å, or 0.08 in the other relaxed methods).", "definitions": "On the learned potentials most of this metal's clusters break bonds of this surface, so flat and heaped ones aren't compared. The energies are of the lowest structure that was met by relaxing clusters onto the surface, and include any reaction, so the binding against free atoms is only a lower bound. A positive binding is a gain.", "known_errors": "This method missed our own marks against measurements. In r²SCAN+rVV10, dimers' binding on metals had a median error of 47% (0.09 eV; always guessing the measured median gives 34%), too strong in 6 of 14, with the right sign in 10 of 11 changes over 0.1 eV. Lone atoms' binding, nearly all on metals, had a median error of 26% (0.53 eV; always guessing the measured median gives 15%), too strong in 21 of 26, with the right sign in 48 of 62 changes over 0.1 eV. Whether the flat cluster of six is the lower gave the observed wetting in 50 of 59 pairs, and wrongly said 'wets' in 9 and 'does not wet' in 0, while guessing that metals alone are wetted gets 50. No nitride, silica or passivated face was among these. A search of twice the effort from another seed, on 5 random pairs of this sort, ended over 0.1 eV lower for 3 of 10 structures and as much higher for 1 (by at most 0.6 eV, or 4% of that one's binding against free atoms).", "doubts": ["Some of these results are doubtful; see the notes after them."], "energies_eV": {"binding per atom, against lone adatoms": {"PBEsol": 0.08, "r²SCAN+rVV10": -0.02, "RPBE": 0.22}, "energy per atom over the bulk metal": {"PBEsol": -0.2, "r²SCAN+rVV10": -0.34, "RPBE": -0.43}, "binding per atom, against free atoms": {"PBEsol": 6.87, "r²SCAN+rVV10": 6.12, "RPBE": 5.41}}, "agreement_on_the_sign": {"binding per atom, against lone adatoms": "too close to tell, as a value is within 0.04 eV of zero"}, "structures_in_PBEsol": {"surface_cell_ang": [[12.1, 0.0], [0.0, 12.1]], "lowest": {"shape": "planar", "distances_between_neighbours_ang": [2.62, 2.65], "each_atom's_nearest_in_the_slab_ang": ["N 1.97", "N 1.98", "W 2.61, W 2.62, W 2.75, W 2.79"], "heights_over_the_clean_slab's_highest_atom_but_H_ang": [1.3, 0.97, 1.37], "slab_bonds_parted": {"N–W": 6}, "largest_move_of_a_slab_atom_but_H_ang": 1.93, "bader_charge_e": -1.16, "atoms'_Hirshfeld_moments_muB": [0.0, 0.0, 0.0], "moment_of_the_cell_muB": 0.0, "work_function_eV": 4.38, "binding_within_the_cluster_lifted_off_and_frozen_eV": 5.74, "binding_of_that_frozen_cluster_to_the_slab_eV": 14.88, "distance_to_its_periodic_image_ang": 9.5, "atoms_from_its_middle_ang": ["Rh 0.89 -1.75 0.09", "Rh -1.74 0.86 -0.24", "Rh 0.85 0.89 0.16"], "nearest_slab_atoms_ang": ["N 0.91 -3.71 -0.13", "N -3.72 0.92 -0.17", "W -0.45 -0.72 -1.66", "W -0.36 2.56 -1.43", "W 2.45 -0.46 -1.42", "W 2.43 2.41 -1.56", "W -3.82 -0.60 -1.41", "W -3.76 2.36 -1.46", "W 2.33 -3.67 -1.46", "W -0.58 -3.73 -1.40", "W -2.22 0.97 -3.34"]}}, "lone_adatom": {"binding_against_the_free_atom_eV": {"PBEsol": 6.79, "r²SCAN+rVV10": 6.15, "RPBE": 5.19}, "in_PBEsol": {"each_atom's_nearest_in_the_slab_ang": ["N 2.00"], "heights_over_the_clean_slab's_highest_atom_but_H_ang": [0.83], "slab_bonds_parted": {"N–W": 3}, "largest_move_of_a_slab_atom_but_H_ang": 1.93, "bader_charge_e": -0.56, "atoms'_Hirshfeld_moments_muB": [0.0], "moment_of_the_cell_muB": 0.0, "work_function_eV": 4.14}}, "free_atom's_unpaired_electrons": {"PBEsol": 3.0, "r²SCAN+rVV10": 3.0, "RPBE": 3.0}, "bulk_metal_cohesive_energy_eV": {"PBEsol": 6.67, "r²SCAN+rVV10": 5.79, "RPBE": 4.99}, "clean_slab_in_PBEsol": {"work_function_eV": 4.0}, "other_runs": "Those of the lone adatom, the clean slab and the other references are in this pair's record of two atoms, and each smaller cluster's in its own.", "notes_on_the_results": {"doubts": ["On the learned potentials, bonds of the slab parted under 56% of the clusters of four that were let down on it. Such structures are many, so a lower one may well have been missed, for the lone adatom too.", "The clean slab is magnetic in r²SCAN+rVV10, which may be an artefact, and the energies there include whatever of that magnetism the metal quenches."]}, "run_times": ["relaxations with a learned potential, and not DFT, 2 runs (99 atoms): 11 to 20 s each on one shared H100.", "search for a cluster's structures on the learned potential PET-MAD-S v1.6.0 (99 atoms): 1,179 s on 8 vCPUs (AMD EPYC).", "search for a cluster's structures on the learned potential PET-OMat-S v1.0.0 (99 atoms): 915 s on 8 vCPUs (AMD EPYC).", "PBEsol points of a first look at a cluster, in the DFT code, 6 runs (99 atoms): 113 to 281 s each on 16 vCPUs (AMD EPYC, Intel Xeon).", "PBEsol points of a first look at a cluster (first steps chosen on PET-MAD-S v1.6.0, corrected to them), in the DFT code, 2 runs (99 atoms): 123 to 208 s each on 16 vCPUs (AMD EPYC).", "PBEsol points of a first look at a cluster (first steps chosen on PET-OMat-S v1.0.0, corrected to them), in the DFT code (99 atoms): 149 s on 16 vCPUs (AMD EPYC).", "PBEsol points that relax a cluster (first steps chosen on PET-MAD-S v1.6.0, corrected to them), in the DFT code (99 atoms): 246 s on 8 vCPUs (Intel Xeon).", "PBEsol points that relax a cluster, with the search for lower states (first steps chosen on PET-MAD-S v1.6.0, corrected to them), in the DFT code (99 atoms): 414 s on 32 vCPUs (Intel Xeon).", "r²SCAN+rVV10 points that relax a cluster, with the search for lower states (first steps chosen on PET-MAD-S v1.6.0, corrected to them), in the DFT code (99 atoms): 1,827 s on 32 vCPUs (AMD EPYC).", "RPBE points that relax a cluster, with the search for lower states (first steps chosen on PET-MAD-S v1.6.0, corrected to them), in the DFT code (99 atoms): 408 s on 32 vCPUs (AMD EPYC).", "PBEsol single points of a cluster lifted off its slab, with the search for lower states, in the DFT code (3 atoms): 68 s on 8 vCPUs (Intel Xeon)."]}